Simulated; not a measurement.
{"series": "Adsorption of C2H4 on metals with adsorbed O", "what_changes": "the metal, with its usual cover of O", "about": "These values are gathered from the members' own records, and the series may have further members that aren't given here. A pair of members is compared in the methods that have both. The methods disagree on it if two put it in opposite orders, each by more than any stated margin, and it's otherwise too close to tell if one is within that margin. Signs are counted likewise. A percentage is null where the mean size is within the margin. Agreement between methods doesn't show that they're right.", "quantities": [{"quantity": "adsorption energy, in eV", "methods_and_checks": ["Plane-wave PAW DFT, with one adsorbate in a periodic slab's cell. A learned potential proposed the poses, r²SCAN+rVV10 relaxed the best, and the other functionals took its lowest structure, which they relaxed again on metals and left as it was elsewhere, so another form may be lower in them. Each value is for the lowest structure found in which the adsorbate stays whole, counted from the clean slab and the free adsorbate, and is negative for binding. A member that reacted in every start, or in effect in its lowest structure, is missing. Reactions weren't searched for and no barrier was calculated, so a member with no remark on a lower product may be only metastable too. Members can also differ in their cell, as each one's coverage shows, and unlike surfaces in their slab's thickness and in how fully they're ended."], "members": [{"member": "Mo(110), with half a layer of O in threefold hollows (2×1)", "note": "0.9 per nm²; C bonded to the surface's Mo at 2.20 Å, with 4 Mo–O bonds of the slab opened; its class is unchecked against measurements", "r²SCAN+rVV10": -1.38, "rev-vdW-DF2": -1.17, "vdW-DF2": -0.32, "RPBE": -0.3}, {"member": "Ru(0001), with a quarter layer of O in hcp hollows (2×2)", "note": "1.0 per nm²; C bonded to the surface's Ru at 2.27 Å; its class is unchecked against measurements", "r²SCAN+rVV10": -1.33, "rev-vdW-DF2": -1.15, "vdW-DF2": -0.6, "RPBE": -0.31}, {"member": "W(110), with half a layer of O in threefold hollows (2×1)", "note": "0.9 per nm²; C bonded to the surface's W at 2.19 Å; its class is unchecked against measurements", "r²SCAN+rVV10": -1.48, "rev-vdW-DF2": -1.24, "vdW-DF2": -0.36, "RPBE": -0.38}, {"member": "Ir(111), with a quarter layer of O in fcc hollows (2×2)", "note": "1.0 per nm²; C bonded to the surface's Ir at 2.19 Å; its class is unchecked against measurements", "r²SCAN+rVV10": -1.42, "rev-vdW-DF2": -1.2, "vdW-DF2": -0.6, "RPBE": -0.39}], "agreement": {"margin": 0.05, "all methods": {"on_each_member's_sign": {"agree": 4, "disagree": 0}, "on_each_pair's_order": {"agree": 0, "disagree": 2, "too_close_to_tell": 4}}, "rev-vdW-DF2 against r²SCAN+rVV10": {"on_each_member's_sign": {"agree": 4, "disagree": 0}, "on_each_pair's_order": {"agree": 2, "disagree": 0, "too_close_to_tell": 4}, "mean_difference": 0.213, "mean_absolute_difference_as_percent_of_the_mean_size": 15.2, "mean_absolute_difference_in_changes_between_members_as_percent_of_their_mean_size": 38.8}, "vdW-DF2 against r²SCAN+rVV10": {"on_each_member's_sign": {"agree": 4, "disagree": 0}, "on_each_pair's_order": {"agree": 0, "disagree": 2, "too_close_to_tell": 4}, "mean_difference": 0.932, "mean_absolute_difference_as_percent_of_the_mean_size": 66.5, "mean_absolute_difference_in_changes_between_members_as_percent_of_their_mean_size": 287.8}, "RPBE against r²SCAN+rVV10": {"on_each_member's_sign": {"agree": 4, "disagree": 0}, "on_each_pair's_order": {"agree": 3, "disagree": 0, "too_close_to_tell": 3}, "mean_difference": 1.06, "mean_absolute_difference_as_percent_of_the_mean_size": 75.4, "mean_absolute_difference_in_changes_between_members_as_percent_of_their_mean_size": 59.2}}}]}